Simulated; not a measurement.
{"formula": "CaMoO3(SeO3)", "space_group": "P-1", "property": "effective masses", "method": {"name": "r²SCAN without spin–orbit coupling or phonons, as the bare bands' conductivity masses, averaged over each edge's carriers at 300 K", "program": "The DFT code and BoltzTraP2 26.3.1", "known_error": "We have no test on bands as narrow as its holes', whose masses depend strongly on the functional, and whose real carriers often hop as small polarons, while in our tests the electrons' masses of 12 semiconductors were 8% off HSE06's."}, "notes": ["A carrier's mass is the harmonic mean over directions.", "The distance to the next band is the least at one k-point, among the states within 0.1 eV of the edge.", "Values are capped at 50 mₑ. A heavier mass is only rough, and the interpolation's noise can make it far too light.", "Coordinates of k are in the reciprocal axes of the conventional cell.", "The remaining notes are on the crystal's structure and ground state.", "The gap in r²SCAN is typically 20 to 30% too narrow, by our tests."], "structure": {"cell": {"a": 6.659, "b": 7.121, "c": 10.443, "alpha": 80.35, "beta": 77.92, "gamma": 89.06}, "sites": [["Ca", "2i", 0.1551, 0.2126, 0.1616], ["Ca", "2i", 0.2549, 0.359, 0.4905], ["Mo", "2i", 0.324, 0.0394, 0.8016], ["Mo", "2i", 0.3358, 0.536, 0.8024], ["Se", "2i", 0.1347, 0.6913, 0.2122], ["Se", "2i", 0.2194, 0.8581, 0.5203], ["O", "2i", -0.0001, 0.8962, 0.1954], ["O", "2i", 0.0095, 0.4778, 0.8304], ["O", "2i", 0.025, 0.1841, 0.394], ["O", "2i", 0.0814, 0.6218, 0.3791], ["O", "2i", 0.2174, 0.7814, 0.8283], ["O", "2i", 0.2792, 0.072, 0.9641], ["O", "2i", 0.3024, 0.0335, 0.5959], ["O", "2i", 0.3262, 0.4357, 0.9637], ["O", "2i", 0.3401, 0.6527, 0.5809], ["O", "2i", 0.3578, 0.3116, 0.7232], ["O", "2i", 0.4061, 0.3854, 0.2494], ["O", "2i", 0.4192, 0.0152, 0.2292]], "relaxed_in": "r²SCAN", "starting_structure": "a guess, made by putting other elements into another crystal's structure, and relaxing or resizing it with learned potentials"}, "values": {"electron_mass_mₑ": 2.2, "electron_masses_by_direction_mₑ": {"along b": 0.74, "at 8° from [10−1]": 30, "at 23° from a": "over 50"}, "electron_density_of_states_mass_mₑ": 6.5, "effective_density_of_conduction_states_at_300_K_per_cm3": 4.1e+20, "conduction_bottom_at": "zone-boundary point k = (0, 0.5, 0)", "distance_to_the_next_conduction_band_eV": 0.01, "hole_mass_mₑ": 7.5, "hole_masses_by_direction_mₑ": {"at 2° from c": 3.9, "at 6° from [1−10]": 10, "at 15° from [110]": 24}, "hole_density_of_states_mass_mₑ": 9.2, "effective_density_of_valence_states_at_300_K_per_cm3": 7e+20, "valence_top_at": "zone-boundary point k = (0.5, 0.5, 0.5)", "distance_to_the_next_valence_band_eV": 0.01}, "ground_state": {"method": "r²SCAN", "program": "dft", "energy_above_hull_meV_per_atom": 0, "magnetic_order": "none"}, "notes_on_the_results": {"notes": ["Electrons, whose edge lies at the zone-boundary point k = (0, 0.5, 0): 0.74 mₑ along b, 30.2 at 8° from [10−1] and 360 at 23° from a, with a harmonic mean of 2.17. Their density-of-states mass, with all bands and valleys, is 6.45 mₑ. At the edge's own wavevector, the next band lies 0.07 eV higher. Among the states within 0.1 eV of the edge, that vertical distance falls to about 0.01 eV."]}, "run_times": {"this_property": ["r²SCAN single point with band energies, 5 runs (36 atoms, 24 k-points): from 23 s (bands at 61 k-points) to 59 s (bands at 320 k-points) on 16 vCPUs (AMD EPYC), summing to 3.6 min.", "BoltzTraP2, band interpolation and Boltzmann transport (36 atoms, 8 bands, 590 irreducible k-points): 5 s on 4 vCPUs (AMD EPYC).", "Together these used 59 vCPU-minutes."]}}